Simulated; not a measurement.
{"subject": "Diffusion of N along the Σ11 (113)[1-10] symmetric tilt boundary of Ag (fcc)", "series": ["Solutes and the host's own atoms diffusing along the Σ11 (113)[1-10] symmetric tilt boundary of Ag (fcc), in which the moving element changes", "Diffusion of N along grain boundaries of Ag (fcc), in which the boundary changes", "Diffusion of N along the Σ11 (113)[1-10] symmetric tilt boundary of metals, in which the host changes"], "method": "Plane-wave PAW r²SCAN, at a cutoff of 510 eV, with no spin–orbit coupling, zero-point energy, tunnelling or entropy. The periodic cell has 110 sites and one defect, 8.7 Å from its images. Its size is fixed, as are the atoms at its second boundary, 13.8 Å away. The perfect crystal's cell has 108 sites, and meshes that are about as dense. A learned potential proposed the defect's forms and the hops between them, some of several atoms at once, within about 4.5 Å of the boundary. An optimiser of ours then relaxed on r²SCAN's forces the forms that might be lowest, and the forms and saddles of the lowest routes, aiming at 0.03 eV/Å, on 6 k-points and with a Gaussian smearing of 0.25 eV. Those runs had no spin. Hops in which atoms pass from site to site in a ring round the cell were left out. Each relaxed hop was traced from end to end, in steps that move no atom by more than about 1 Å, so a short one may have no points but its ends and its top. No frequencies were calculated. Each energy is a single point on 30 k-points, with a search for lower electronic states, extrapolated from a smearing of 0.15 eV. There the program solves a few k-points and interpolates to the rest, and the search's trials take a coarser mesh. The other methods are such single points on r²SCAN's deciding structures, on 30 k-points, scaled to their own volume of Ag: PBEsol (480 eV, lengths × 0.9869) and RPBE (480 eV, lengths × 1.0255). Lengths, charges and moments are r²SCAN's. A route is a chain of hops that carries N on without end, at least partly along the named direction, and its migration barrier is its highest point over that defect's lowest form. Each activation energy counts from the lowest state in its own cell, so where the boundary binds the mover it can have a higher one than the crystal and still carry more. An activation energy adds the cost of forming that defect from the lowest state of N in the same cell, with the host's atoms taken from or given to the perfect crystal. N was made to travel only as an interstitial.", "known_errors": "In random cases without a gap, a second search, twice as hard and on another potential, changed the easiest direction's value by 0.03 eV on average (2% of the mean value), and by over 0.1 eV in 4 of 32, and the other direction's by 0.02 eV on average (1% of the mean value), and by over 0.1 eV in 3 of 32. In tests, mostly of metals' grain boundaries, a new search in a cell of about twice the area changed the easiest direction's value by 0.15 eV on average (8% of the mean value), and by over 0.1 eV in 7 of 12, and the other direction's by 0.13 eV on average (6% of the mean value), and by over 0.1 eV in 3 of 11. One ordered boundary or interface at 0 K isn't a real one, which is more disordered and has many routes.", "lab_check": "This sort missed its lab check, of activation energies in metals. Differences between guests in one metal were off by 0.41 eV, or 148% of their measured size. Differences between metals' self-diffusion were off by 0.50 eV, or 54% of their measured size. Most guests' measurements are of the triple product, which includes segregation, and were compared with the route's top over the guest in the perfect crystal. The median of three of our higher-energy boundaries stood for a polycrystal. Each was taken in its easiest direction, though a real polycrystal needs the harder ones too.", "clean_boundary": {"method": "r²SCAN", "crystal": "fcc", "sigma": 11, "disorientation_deg": 50.48, "energy_J_m2": 0.181, "excess_volume_A": 0.16, "work_of_separation_J_m2": 1.95, "roomiest_hole_radius_A": 2.21, "roomiest_hole_radius_in_the_bulk_A": 2.05, "repeat_in_coincidence_cells": 1, "found_by": "A search of 4,305 trials on interatomic potentials, ranked by the learned PET-MAD, varied the grains' slide, the boundary's number of atoms and its repeat, at the crystal's composition. r²SCAN relaxed the lowest candidates, and this is the lowest of those that ended soundly, or the simplest that ties with it."}, "in_the_perfect_crystal": [{"defect": "N on a site", "searched": {"PET-MAD": {"starts": 5, "forms": 1}, "r²SCAN": {"forms": 1}}, "forms": [{"form": "A", "N": {"neighbours_A": {"Ag": [2.17, 2.17, 2.17, 2.17, 2.27]}, "next_atom_beyond_those_A": 3.43, "Voronoi_volume_A3": 14.5, "from_the_nearest_Ag_site_A": 1.85, "Bader_charge_e": -0.98}, "over_the_lowest_form_eV": {"r²SCAN": 0.0}}], "lowest_form_over_the_lowest_state_of_N_here_eV": {"r²SCAN": 0.69, "PBEsol": 0.73, "RPBE": 0.52}}, {"defect": "N as an interstitial", "searched": {"PET-MAD": {"starts": 23, "forms": 2, "paths": 7}, "r²SCAN": {"forms": 2, "paths": 1, "further_tops_looked_at": 1}}, "forms": [{"form": "A", "N": {"neighbours_A": {"Ag": [2.2, 2.2, 2.2, 2.2, 2.2, 2.21]}, "next_atom_beyond_those_A": 3.58, "Voronoi_volume_A3": 10.7, "Bader_charge_e": -1.04}, "over_the_lowest_form_eV": {"r²SCAN": 0.0}}, {"form": "B", "N": {"neighbours_A": {"Ag": [2.07, 2.07, 2.07, 2.08]}, "next_atom_beyond_those_A": 3.4, "Voronoi_volume_A3": 13.0, "Bader_charge_e": -0.96}, "over_the_lowest_form_eV": {"r²SCAN": 0.61}}], "lowest_form_over_the_lowest_state_of_N_here_eV": {"r²SCAN": 0.0, "PBEsol": 0.0, "RPBE": 0.0}, "main_hops": [{"hop": 1, "between_forms": ["B", "A"], "atoms_that_move_A": [["N", 1.75]], "N_at_the_top": {"neighbours_A": {"Ag": [2.06, 2.06, 2.06, 2.23]}, "next_atom_beyond_those_A": 2.97, "Voronoi_volume_A3": 12.6, "Bader_charge_e": -0.97}, "top_over_its_two_ends_eV": {"r²SCAN": [0.03, 0.63]}, "top_over_the_lowest_form_eV": {"r²SCAN": 0.63}}], "lowest_route_in_any_direction": {"hops_in_a_repeat": 2, "repeat_A": 2.9, "highest_hop": 1, "migration_barrier_eV": {"r²SCAN": 0.63, "PBEsol": 0.66, "RPBE": 0.5}}}], "at_the_boundary": [{"defect": "N on a site", "searched": {"PET-MAD": {"starts": 20, "forms": 5}, "r²SCAN": {"forms": 1}}, "forms": [{"form": "A", "N": {"height_A": 0.01, "neighbours_A": {"Ag": [2.25, 2.25, 2.27, 2.27, 2.3, 2.3]}, "next_atom_beyond_those_A": 2.84, "Voronoi_volume_A3": 12.2, "from_the_nearest_Ag_site_A": 2.16, "Bader_charge_e": -1.03}, "over_the_lowest_form_eV": {"r²SCAN": 0.0}}], "lowest_form_over_the_lowest_state_of_N_here_eV": {"r²SCAN": 0.68, "PBEsol": 0.8, "RPBE": 0.49}}, {"defect": "N as an interstitial", "searched": {"PET-MAD": {"starts": 61, "forms": 12, "paths": 103}, "r²SCAN": {"forms": 3, "paths": 3, "further_tops_looked_at": 9}}, "forms": [{"form": "A", "N": {"height_A": 0.01, "neighbours_A": {"Ag": [2.28, 2.29, 2.29, 2.3, 2.3, 2.3]}, "next_atom_beyond_those_A": 2.84, "Voronoi_volume_A3": 11.4, "Bader_charge_e": -1.03}, "over_the_lowest_form_eV": {"r²SCAN": 0.0}}, {"form": "B", "N": {"height_A": 1.76, "neighbours_A": {"Ag": [2.19, 2.19, 2.19, 2.22, 2.22, 2.3]}, "next_atom_beyond_those_A": 3.55, "Voronoi_volume_A3": 11.0, "Bader_charge_e": -1.03}, "over_the_lowest_form_eV": {"r²SCAN": 0.4}}, {"form": "C", "N": {"height_A": 0.49, "neighbours_A": {"Ag": [2.1, 2.1, 2.11, 2.27, 2.31]}, "next_atom_beyond_those_A": 3.24, "Voronoi_volume_A3": 12.5, "Bader_charge_e": -0.99}, "over_the_lowest_form_eV": {"r²SCAN": 0.71}}], "lowest_form_over_the_lowest_state_of_N_here_eV": {"r²SCAN": 0.0, "PBEsol": 0.0, "RPBE": 0.0}, "main_hops": [{"hop": 1, "between_forms": ["B", "C"], "atoms_that_move_A": [["N", 1.95]], "N_at_the_top": {"height_A": 0.49, "neighbours_A": {"Ag": [2.1, 2.1, 2.12, 2.27, 2.31]}, "next_atom_beyond_those_A": 3.24, "Voronoi_volume_A3": 12.5, "Bader_charge_e": -0.99}, "top": "Its higher end, as no barrier was found between the two.", "top_over_its_two_ends_eV": {"r²SCAN": [0.31, 0.0]}, "top_over_the_lowest_form_eV": {"r²SCAN": 0.71}}, {"hop": 2, "between_forms": ["A", "B"], "atoms_that_move_A": [["N", 3.41]], "N_at_the_top": {"height_A": 0.92, "neighbours_A": {"Ag": [2.07, 2.08, 2.09, 2.33]}, "next_atom_beyond_those_A": 2.79, "Voronoi_volume_A3": 12.9, "Bader_charge_e": -0.97}, "top_over_its_two_ends_eV": {"r²SCAN": [0.87, 0.47]}, "top_over_the_lowest_form_eV": {"r²SCAN": 0.87}}, {"hop": 3, "between_forms": ["B", "A"], "atoms_that_move_A": [["N", 2.87]], "N_at_the_top": {"height_A": 1.9, "neighbours_A": {"Ag": [2.08, 2.09, 2.14, 2.28]}, "next_atom_beyond_those_A": 2.83, "Voronoi_volume_A3": 13.1, "Bader_charge_e": -0.96}, "top_over_its_two_ends_eV": {"r²SCAN": [0.47, 0.87]}, "top_over_the_lowest_form_eV": {"r²SCAN": 0.87}}], "lowest_route_along_[1-10]": {"hops_in_a_repeat": 2, "repeat_A": {"[1-10]": 2.9, "[33-2]": 0.0}, "highest_hop": 1, "migration_barrier_eV": {"r²SCAN": 0.71, "PBEsol": 0.79, "RPBE": 0.53}}, "lowest_route_along_[33-2]": {"hops_in_a_repeat": 2, "repeat_A": {"[1-10]": 1.45, "[33-2]": 4.81}, "highest_hop": 3, "migration_barrier_eV": {"r²SCAN": 0.87, "PBEsol": 0.94, "RPBE": 0.69}}}], "result": {"in the perfect crystal": {"carried_in_r²SCAN_by": "N as an interstitial", "activation_energy_eV": {"r²SCAN": 0.63, "PBEsol": 0.66, "RPBE": 0.5}}, "along [1-10]": {"carried_in_r²SCAN_by": "N as an interstitial", "activation_energy_eV": {"r²SCAN": 0.71, "PBEsol": 0.79, "RPBE": 0.53}}, "along [33-2]": {"carried_in_r²SCAN_by": "N as an interstitial", "activation_energy_eV": {"r²SCAN": 0.87, "PBEsol": 0.94, "RPBE": 0.69}}, "segregation_energy_eV_negative_if_bound": {"r²SCAN": -0.37, "PBEsol": -0.48, "RPBE": -0.26}, "easiest_top_over_the_lowest_state_in_the_perfect_crystal_eV": {"r²SCAN": 0.34, "PBEsol": 0.3, "RPBE": 0.26}, "easiest_direction_less_the_perfect_crystal_eV": {"r²SCAN": 0.07, "PBEsol": 0.12, "RPBE": 0.03}, "agreement": "In r²SCAN and PBEsol the activation energy is higher along the boundary. In RPBE the difference is within 0.05 eV of zero. They span 0.09 eV, or 75% of the largest.", "with_the_segregation_energy_counted": {"about": "That difference plus the segregation energy is the change in the activation energy of the flux of N, while it's dilute and in equilibrium with the perfect crystal. A strongly bound one soon fills its sites, and then gains less.", "easiest_direction_less_the_perfect_crystal_eV": {"r²SCAN": -0.29, "PBEsol": -0.36, "RPBE": -0.24}, "agreement": "The methods agree on the sign. In r²SCAN, PBEsol and RPBE that flux has a lower activation energy along the boundary. They span 0.12 eV, or 33% of the largest."}, "log10_rates": {"about": "The common logarithm of (kT/h) exp(−E/kT), per second, with that activation energy as E. The prefactor is assumed, and entropies and correlation are left out, so it may be off by a few powers of ten.", "at_100_C": {"easiest direction": {"r²SCAN": 3.3, "PBEsol": 2.2, "RPBE": 5.7, "spread": 3.5}, "perfect crystal": {"r²SCAN": 4.4, "PBEsol": 4.0, "RPBE": 6.1, "spread": 2.1}}, "at_400_C": {"easiest direction": {"r²SCAN": 7.8, "PBEsol": 7.2, "RPBE": 9.2, "spread": 2.0}, "perfect crystal": {"r²SCAN": 8.4, "PBEsol": 8.2, "RPBE": 9.4, "spread": 1.2}}}}, "structures": {"of": "N as an interstitial, at the boundary, relaxed in r²SCAN", "cell_A": [[7.2568, 4.8136, 0.0], [-7.2568, 4.8136, 0.0], [0.0, 0.0, 27.5464]], "boundary_at_z_A": 13.77, "symbols": "Ag Ag Ag Ag Ag Ag Ag Ag Ag Ag Ag Ag Ag Ag Ag Ag Ag Ag Ag Ag Ag Ag Ag Ag Ag Ag Ag Ag Ag Ag Ag Ag Ag Ag Ag Ag Ag Ag Ag Ag Ag Ag Ag Ag Ag Ag Ag Ag Ag Ag Ag Ag Ag Ag Ag Ag Ag Ag Ag Ag Ag Ag Ag Ag Ag Ag Ag Ag Ag Ag Ag Ag Ag Ag Ag Ag Ag Ag Ag Ag Ag Ag Ag Ag Ag Ag Ag Ag Ag Ag Ag Ag Ag Ag Ag Ag Ag Ag Ag Ag Ag Ag Ag Ag Ag Ag Ag Ag Ag Ag N", "lowest_form_A": [[-0.73, 7.23, 0.0], [-2.18, 5.03, 1.37], [-2.18, 5.03, 26.18], [2.18, 7.23, 0.0], [0.73, 5.03, 1.37], [0.73, 5.03, 26.18], [3.63, 2.42, 0.0], [2.18, 0.22, 1.37], [2.18, 0.22, 26.18], [5.08, 7.23, 0.0], [3.63, 5.03, 1.37], [3.63, 5.03, 26.18], [7.98, 7.23, 0.0], [6.53, 5.03, 1.37], [6.53, 5.03, 26.18], [-2.18, 7.65, 2.52], [-3.63, 5.47, 3.81], [-0.73, 8.09, 5.01], [-2.18, 5.91, 6.27], [-2.18, 8.53, 7.48], [-3.62, 6.35, 8.74], [-0.73, 8.97, 9.94], [-2.16, 6.8, 11.23], [-2.18, 9.4, 12.4], [-3.57, 7.29, 13.77], [-2.18, 9.4, 15.16], [-2.17, 6.79, 16.32], [-0.73, 8.97, 17.61], [-3.62, 6.35, 18.81], [-2.18, 8.53, 20.07], [-2.18, 5.91, 21.28], [-0.72, 8.09, 22.54], [-3.63, 5.47, 23.74], [-2.18, 7.65, 25.03], [0.72, 7.65, 2.52], [-0.73, 5.47, 3.81], [2.18, 8.09, 5.01], [0.72, 5.91, 6.27], [0.72, 8.54, 7.48], [-0.72, 6.35, 8.73], [2.18, 8.97, 9.94], [0.73, 6.79, 11.23], [0.68, 9.38, 12.36], [-0.71, 7.19, 13.78], [0.68, 9.37, 15.19], [0.73, 6.78, 16.32], [2.18, 8.96, 17.61], [-0.72, 6.35, 18.81], [0.73, 8.53, 20.07], [0.73, 5.91, 21.28], [2.18, 8.09, 22.54], [-0.73, 5.47, 23.74], [0.72, 7.65, 25.03], [2.18, 2.84, 2.52], [0.73, 0.66, 3.81], [3.63, 3.28, 5.01], [2.18, 1.1, 6.27], [2.18, 3.72, 7.47], [0.72, 1.54, 8.74], [3.63, 4.16, 9.94], [2.18, 2.0, 11.21], [2.18, 4.6, 12.39], [0.67, 2.48, 13.77], [2.18, 4.59, 15.16], [2.18, 1.99, 16.34], [3.63, 4.15, 17.61], [0.72, 1.54, 18.81], [2.18, 3.72, 20.08], [2.18, 1.1, 21.28], [3.63, 3.27, 22.54], [0.73, 0.65, 23.74], [2.18, 2.84, 25.03], [3.63, 7.65, 2.52], [2.18, 5.47, 3.81], [5.08, 8.09, 5.01], [3.63, 5.91, 6.27], [3.63, 8.54, 7.48], [2.18, 6.35, 8.74], [5.08, 8.98, 9.94], [3.63, 6.79, 11.23], [3.67, 9.38, 12.36], [2.18, 7.13, 13.78], [3.68, 9.37, 15.19], [3.63, 6.78, 16.32], [5.08, 8.97, 17.61], [2.18, 6.35, 18.81], [3.63, 8.53, 20.07], [3.63, 5.91, 21.28], [5.08, 8.09, 22.54], [2.18, 5.47, 23.74], [3.63, 7.65, 25.03], [6.53, 7.65, 2.52], [5.08, 5.47, 3.81], [7.98, 8.09, 5.01], [6.53, 5.91, 6.27], [6.53, 8.53, 7.48], [5.08, 6.35, 8.73], [7.98, 8.97, 9.94], [6.52, 6.8, 11.23], [6.54, 9.4, 12.4], [5.07, 7.19, 13.78], [6.54, 9.4, 15.15], [6.52, 6.8, 16.32], [7.98, 8.97, 17.61], [5.08, 6.35, 18.82], [6.53, 8.53, 20.07], [6.53, 5.91, 21.28], [7.98, 8.09, 22.54], [5.08, 5.47, 23.74], [6.53, 7.65, 25.03], [2.17, 0.76, 13.79]], "top_of_the_easiest_route_A": [[-0.73, 7.23, 0.0], [-2.18, 5.03, 1.37], [-2.18, 5.03, 26.18], [2.18, 7.23, 0.0], [0.73, 5.03, 1.37], [0.73, 5.03, 26.18], [3.63, 2.42, 0.0], [2.18, 0.22, 1.37], [2.18, 0.22, 26.18], [5.08, 7.23, 0.0], [3.63, 5.03, 1.37], [3.63, 5.03, 26.18], [7.98, 7.23, 0.0], [6.53, 5.03, 1.37], [6.53, 5.03, 26.18], [-2.18, 7.64, 2.51], [-3.63, 5.45, 3.8], [-0.73, 8.07, 4.99], [-2.17, 5.88, 6.25], [-2.17, 8.49, 7.46], [-3.61, 6.3, 8.71], [-0.73, 8.92, 9.91], [-2.15, 6.7, 11.22], [-2.17, 9.31, 12.34], [-3.48, 7.15, 13.78], [-2.18, 9.4, 15.15], [-2.21, 6.89, 16.4], [-0.73, 9.06, 17.62], [-3.64, 6.41, 18.85], [-2.17, 8.58, 20.08], [-2.18, 5.94, 21.3], [-0.73, 8.12, 22.55], [-3.63, 5.49, 23.74], [-2.18, 7.66, 25.03], [0.73, 7.64, 2.51], [-0.73, 5.45, 3.8], [2.18, 8.06, 5.0], [0.72, 5.88, 6.25], [0.72, 8.49, 7.46], [-0.73, 6.3, 8.72], [2.17, 8.92, 9.9], [0.7, 6.7, 11.22], [0.72, 9.31, 12.34], [-0.73, 7.25, 13.78], [0.73, 9.4, 15.15], [0.75, 6.89, 16.4], [2.19, 9.03, 17.64], [-0.73, 6.4, 18.83], [0.72, 8.58, 20.08], [0.72, 5.94, 21.3], [2.17, 8.11, 22.55], [-0.73, 5.49, 23.74], [0.72, 7.66, 25.03], [2.18, 2.83, 2.51], [0.73, 0.64, 3.81], [3.62, 3.25, 5.0], [2.17, 1.06, 6.26], [2.17, 3.68, 7.47], [0.72, 1.5, 8.73], [3.63, 4.1, 9.9], [2.23, 1.92, 11.15], [2.23, 4.55, 12.39], [1.09, 2.18, 13.67], [2.2, 4.61, 15.16], [2.19, 2.01, 16.34], [3.62, 4.22, 17.64], [0.72, 1.6, 18.81], [2.17, 3.76, 20.1], [2.17, 1.13, 21.29], [3.63, 3.3, 22.55], [0.72, 0.67, 23.74], [2.18, 2.84, 25.03], [3.63, 7.64, 2.51], [2.18, 5.45, 3.8], [5.08, 8.06, 5.0], [3.63, 5.88, 6.26], [3.64, 8.49, 7.47], [2.16, 6.3, 8.71], [5.09, 8.92, 9.97], [3.58, 6.73, 11.15], [3.58, 9.36, 12.39], [2.03, 7.15, 13.78], [3.6, 9.42, 15.16], [3.61, 6.82, 16.34], [5.07, 9.02, 17.64], [2.18, 6.41, 18.85], [3.63, 8.57, 20.1], [3.64, 5.94, 21.29], [5.08, 8.11, 22.55], [2.18, 5.49, 23.74], [3.63, 7.66, 25.04], [6.53, 7.64, 2.51], [5.08, 5.45, 3.81], [7.98, 8.06, 5.0], [6.53, 5.88, 6.26], [6.53, 8.5, 7.48], [5.08, 6.32, 8.73], [7.98, 8.92, 9.97], [6.53, 6.72, 11.22], [6.53, 9.34, 12.48], [4.71, 6.99, 13.67], [6.53, 9.69, 15.3], [6.53, 6.84, 16.29], [7.99, 9.02, 17.64], [5.09, 6.41, 18.81], [6.53, 8.58, 20.09], [6.53, 5.95, 21.29], [7.98, 8.11, 22.55], [5.08, 5.48, 23.74], [6.53, 7.66, 25.03], [-0.73, 3.04, 14.26]]}, "run_times": ["search for forms and paths on the learned potential PET-MAD, 13 runs (108 to 111 atoms): 2 to 260 s each on 8 vCPUs (AMD EPYC, Intel Xeon).", "search for forms and paths on the learned potential PET-MAD (111 atoms): 805 s on 16 vCPUs (AMD EPYC).", "force constants on the learned potential PET-MAD, from which DFT's optimiser starts, 6 runs (110 to 111 atoms): 37 to 54 s each on 8 vCPUs (AMD EPYC).", "r²SCAN relaxations of forms, paths and saddles in the DFT code, 8 runs (110 to 111 atoms): 12 to 74 s each on one H100.", "r²SCAN single point, with a search for lower electronic states, in the DFT code, 12 runs (108 to 111 atoms): 42 to 56 s each on one H100.", "PBEsol stresses of the perfect crystal, for its lattice, in the DFT code (1 atoms): 7 s on 16 vCPUs (AMD EPYC).", "PBEsol single point, with a search for lower electronic states, in the DFT code, 10 runs (108 to 111 atoms): 22 to 30 s each on one H100.", "RPBE stresses of the perfect crystal, for its lattice, in the DFT code (1 atoms): 5 s on 16 vCPUs (AMD EPYC).", "RPBE single point, with a search for lower electronic states, in the DFT code, 9 runs (108 to 111 atoms): 16 to 26 s each on one H100.", "r²SCAN relaxations of forms, paths and saddles in the DFT code, 4 runs (108 to 109 atoms): 230 to 761 s each on 8 vCPUs (AMD EPYC 9755, Intel Xeon).", "r²SCAN single point, with a search for lower electronic states, in the DFT code (108 atoms): 172 s on 16 vCPUs (AMD EPYC).", "RPBE single point, with a search for lower electronic states, in the DFT code (108 atoms): 16 s on one H200."]}